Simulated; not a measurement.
{"series": "Pairs of an interstitial O with a defect on a site of N in β-Si3N4, at the charge -1", "what_changes": "the partner", "about": "These values are gathered from the members' own records, and the series may have further members that aren't given here. A pair of members is compared in the methods that have both. The methods disagree on it if two put it in opposite orders, each by more than any stated margin, and it's otherwise too close to tell if one is within that margin. Signs are counted likewise. A percentage is null where the mean size is within the margin. Agreement between methods doesn't show that they're right.", "quantities": [{"quantity": "the relaxation volume with the Fermi level tied to the valence band's edge, in Å³", "methods_and_checks": ["Plane-wave PAW DFT, from supercells' stresses, with each method on its own lattice. Against measurements, and as a share of their mean size, HSE06 missed the volumes of 12 dopants in Si, Ge, GaAs and diamond by 20% on average, the pressure shifts of 16 levels in Si, Ge, GaAs and InP by 19%, and the traceless dipoles of 6 defects in Si and diamond by 26%, with every clear sign right. Most of those levels' shifts are largely the band's own. No other host was checked, and so no oxide or nitride."], "members": [{"member": "C on a site of N", "HSE06": 4.0, "DD-r²SCAN": 4.0, "r²SCAN": 4.1}, {"member": "O on a site of N", "HSE06": 2.0, "DD-r²SCAN": 1.8, "r²SCAN": 2.0}, {"member": "Si on a site of N", "HSE06": 16.1, "DD-r²SCAN": 16.0, "r²SCAN": 16.4}], "agreement": {"margin": 0.7, "all methods": {"on_each_member's_sign": {"agree": 3, "disagree": 0}, "on_each_pair's_order": {"agree": 3, "disagree": 0}}, "DD-r²SCAN against HSE06": {"on_each_member's_sign": {"agree": 3, "disagree": 0}, "on_each_pair's_order": {"agree": 3, "disagree": 0}, "mean_difference": -0.1, "mean_absolute_difference_as_percent_of_the_mean_size": 1.4, "mean_absolute_difference_in_changes_between_members_as_percent_of_their_mean_size": 1.4}, "r²SCAN against HSE06": {"on_each_member's_sign": {"agree": 3, "disagree": 0}, "on_each_pair's_order": {"agree": 3, "disagree": 0}, "mean_difference": 0.133, "mean_absolute_difference_as_percent_of_the_mean_size": 1.8, "mean_absolute_difference_in_changes_between_members_as_percent_of_their_mean_size": 2.1}}}]}